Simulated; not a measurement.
{"material": "P6₃/mmc MgMoN₂(0001) on I-42m Zr₃GeO₈(101)", "family": "junctions of semiconductors and insulators", "design": {"substrate": "Zr3GeO8", "film": "MgMoN2", "fit": 1}, "method": "One abrupt interface between two stoichiometric slabs in vacuum, at 0 K, with the film strained to the substrate. Indices are on the axes of each space group's standard setting. Each crystal was relaxed beforehand in r²SCAN+rVV10 in VASP. The learned potential PET-MAD ranked its faces and endings, and with D3 chose the arrangement, and but for magnetic metals and some other magnets set the film's thinning and inner displacements and each slab's far face, which DFT holds as they are. r²SCAN+rVV10 in our DFT code (PAW, 480 eV, dipole correction) relaxed up to 6 Å on each side of the interface, and the same atoms of each slab alone, for up to three pairs of endings. The values are those of the pair with the highest work of separation less the cost of its two cuts, which is the potential's less what the bare slabs gain in DFT. Band edges are those of the unstrained bulk crystals in HSE06, plus any spin–orbit shift from r²SCAN in VASP, lined up by the atoms' potentials in each slab's middle, and followed to the interface along any field there.", "check_against_measurements": {"summary": "The valence offsets were compared with published measurements on 103 pairs, whatever face was measured, and the conduction offsets on 40, many of them derived from measured gaps. They were 0.91 and 0.93 eV off (root mean square). Half of the valence offsets were within 0.38 eV, but 19 missed by over 1 eV, and the worst by 3.9 eV. Sorted afterwards, those with a face that is said to be made neutral by a partly filled plane, or with a warning of a field, did no better than predicting no change, and those with a gap of over 6 eV were about 1.2 eV off. The work and the dipole are unchecked. About a fifth of the library was added after this comparison: most of its magnets, ordered alloys and semimetals, every crystal of over 24 atoms, and those with Pr, Nd or a noble gas.", "properties": {"valence offset": {"bar": "missed, with a mean error in a change of 0.92 eV, against a bar of 0.35 and 1.76 for predicting no change", "least_change_taken_as_resolved": "0.95 eV"}, "conduction offset": {"bar": "missed, with a mean error in a change of 0.70 eV, against a bar of 0.35 and 1.42 for predicting no change", "least_change_taken_as_resolved": "0.95 eV"}}}, "known_limit": "Our DFT code often warns that a k-mesh, which is shifted off Γ, lacks the crystal's symmetry. For 107 bulk crystals with that warning, the HSE06 gaps were within 0.1 eV of VASP's. Its effect on the slabs is untested.", "warnings": ["Nothing tests how far the two crystals would react in time, or whether this interface could be grown. Other faces, endings or oxygen contents can give very different values."], "caution": "Some of these results are doubtful; see the notes after them.", "substrate": {"formula": "Zr3GeO8", "space_group": "I-42m", "lattice_lengths_A": [5.009, 5.009, 10.454], "face": "(101)", "cells_in_the_ending": 1, "outer_planes_before_relaxing": "ZrO, O₂ at 0.8 Å, Ge at 1.4 Å, O₂ at 2.0 Å", "on_the_relaxed_bare_face": "each element's outermost atom lies at a depth of 0.0 Å for O, 0.6 Å for Zr and 1.2 Å for Ge", "hse06_gap_eV": 5.72, "r2scan_rvv10_gap_without_spin_orbit_coupling_eV": 4.58, "spin_orbit_coupling_included": true, "bare_ionisation_energy_eV": 7.28, "bare_electron_affinity_eV": 1.57}, "film": {"formula": "MgMoN2", "space_group": "P6_3/mmc", "lattice_lengths_A": [2.906, 2.906, 10.504], "face": "(0001)", "cells_in_the_ending": 2, "outer_planes_before_relaxing": "Mg, N₂ at 1.3 Å, Mo₂ at 2.6 Å", "on_the_relaxed_bare_face": "each element's outermost atom lies at a depth of 0.0 Å for Mg, 1.2 Å for N and 2.5 Å for Mo", "note": "The lattice lengths are the unstrained crystal's, and the bare levels the strained film's.", "hse06_gap_eV": 1.28, "r2scan_rvv10_gap_without_spin_orbit_coupling_eV": 0.87, "spin_orbit_coupling_included": true, "bare_ionisation_energy_eV": 3.0, "bare_electron_affinity_eV": 1.72}, "fit": "8 cells of MgMoN₂(0001) on 2 of Zr₃GeO₈(101), with [1-100] along [010], in 58.1 Å² and 256 atoms; the film is strained by −0.3% and −0.5% in the plane and +0.3% along its normal", "values": {"valence_offset_eV": 4.42, "conduction_offset_eV": -0.02, "work_of_separation_J_per_m2": 3.35, "shortest_distance_across_A": 1.91, "interface_dipole_eV": 0.13, "alignment": "between types I and II, as the two conduction edges are nearly level"}, "standard_errors": {}, "definitions": {"valence_offset_eV": "The film's valence edge less the substrate's.", "conduction_offset_eV": "The film's conduction edge less the substrate's.", "work_of_separation_J_per_m2": "The energy to part the interface into two relaxed slabs, with the film still strained.", "shortest_distance_across_A": "The shortest distance between an atom of the substrate and one of the film.", "interface_dipole_eV": "How far joining raises the film's levels against the substrate's, from where a common vacuum level puts them."}, "search": ["the learned potential PET-MAD, with D3's dispersion, relaxed 48 placings of 3 pairs of endings, and has a work of separation of 3.62 J/m² for this one", "Zr₃GeO₈ ends, before relaxing and in one cell of its face, in ZrO, O₂ at 0.8 Å, Ge at 1.4 Å, O₂ at 2.0 Å", "MgMoN₂(0001) is made neutral by a partly filled outer plane, and ends, before relaxing and in 2 cells of its face, in Mg, N₂ at 1.3 Å, Mo₂ at 2.6 Å"], "other_endings": ["in the same DFT with Zr₃GeO₈ ending in ZrO, O at 0.3 Å, ZrO at 1.2 Å, O₂ at 1.8 Å, which ranks 0.74 J/m² behind: valence offset +3.60 eV, conduction offset −0.83 eV, dipole −0.84 eV and work of separation 2.62 J/m², with a bare ionisation energy of 7.44 eV for Zr₃GeO₈ and Mg–O nearest across (its joined cell's furthest atom, of Mg, moved 3.08 Å; less sure, for next to no gap in the joined cell, states deep in a bare slab's gap, a rearranged joined cell and a rearranged bare slab)"], "bonding": "shortest distance across 1.91 Å (Mg–O, the film's atom first); contacts within 1.17 times their covalent radii and 0.7 Å of both atoms' shortest: Mg–O 20.7 per nm² at 1.91–2.42 Å, N–Zr 10.3 per nm² at 2.06–2.46 Å", "structure": {"cell_A": [[5.009, 0.0, 0.0], [0.0, 11.592, 0.0], [0.0, 0.0, 57.6]], "symbols": "O Zr O O Zr O O Ge O O Zr O O Zr O O Zr O O Ge O O Zr O O Zr O O Zr O O Ge O O Zr O O Zr O O Zr O O Ge O O Zr O O Zr O O Zr O O Ge O O Zr O O Zr O O Zr O O Ge O O Zr O O Zr O O Zr O O Ge O O Zr O O Zr O O Zr O O Ge O O Zr O Mg N N Mo Mo N N Mg Mg N N Mo Mo N N Mg Mg N N Mo Mo N N Mg Mg N N Mo Mo N N Mg Mg N N Mo Mo N N Mg Mg N N Mo Mo N N Mg Mg N N Mo Mo N N Mg Mg N N Mo Mo N N Mg Mg N N Mo Mo N N Mg Mg N N Mo Mo N N Mg Mg N N Mo Mo N N Mg Mg N N Mo Mo N N Mg Mg N N Mo Mo N N Mg Mg N N Mo Mo N N Mg Mg N N Mo Mo N N Mg Mg N N Mo Mo N N Mg Mg N N Mo Mo N N Mg Mg N N Mo Mo N N Mg Mg N N Mo Mo N N Mg Mg N N Mo Mo N N Mg", "substrate_atoms": 96, "positions_from_the_learned_potential_A": [[1.46, 1.52, 6.62], [0.29, 3.01, 7.28], [0.95, 4.84, 6.95], [3.69, 4.41, 7.95], [2.46, 0.46, 7.98], [4.07, 1.76, 8.45], [1.43, 2.84, 8.91], [2.61, 4.14, 9.31], [1.48, 5.36, 9.87], [1.53, 0.38, 9.88], [5.0, 1.65, 10.39], [3.62, 3.61, 10.64], [0.96, 3.16, 11.42], [0.01, 5.1, 11.54], [3.49, 1.23, 11.69], [1.07, 0.77, 12.42], [2.5, 2.74, 12.66], [4.02, 4.03, 13.14], [1.44, 4.87, 13.23], [0.0, 0.39, 13.79], [3.94, 1.69, 14.35], [1.52, 2.54, 14.44], [0.0, 3.82, 14.92], [1.07, 0.0, 15.16], [0.99, 5.34, 15.88], [2.5, 1.47, 16.05], [3.49, 3.39, 16.22], [1.07, 2.93, 16.94], [2.5, 4.91, 17.18], [1.52, 0.39, 17.65], [3.94, 1.24, 17.75], [0.0, 2.55, 18.31], [3.95, 3.86, 18.92], [1.56, 4.68, 18.95], [2.51, 0.18, 19.41], [1.03, 2.18, 19.76], [3.46, 1.7, 20.45], [2.49, 3.61, 20.5], [3.56, 5.52, 20.91], [1.01, 4.93, 21.38], [4.77, 1.15, 21.93], [0.8, 2.04, 23.44], [3.69, 3.34, 22.36], [4.55, 4.92, 22.44], [1.17, 10.85, 23.81], [3.45, 0.58, 23.47], [1.9, 1.06, 24.83], [0.42, 4.81, 23.93], [3.97, 7.32, 6.62], [2.79, 8.81, 7.28], [3.45, 10.64, 6.95], [1.18, 10.21, 7.95], [4.97, 6.25, 7.98], [1.57, 7.55, 8.45], [3.94, 8.64, 8.91], [0.1, 9.93, 9.31], [3.98, 11.16, 9.87], [4.03, 6.18, 9.88], [2.49, 7.44, 10.39], [1.12, 9.4, 10.64], [3.47, 8.96, 11.42], [2.52, 10.9, 11.54], [0.98, 7.02, 11.69], [3.57, 6.56, 12.42], [0.0, 8.54, 12.66], [1.52, 9.82, 13.14], [3.94, 10.67, 13.23], [2.5, 6.18, 13.79], [1.44, 7.49, 14.35], [4.02, 8.34, 14.44], [2.5, 9.62, 14.92], [3.57, 5.8, 15.16], [3.49, 11.14, 15.88], [0.0, 7.26, 16.05], [0.99, 9.19, 16.22], [3.57, 8.73, 16.94], [0.0, 10.7, 17.18], [4.02, 6.19, 17.65], [1.44, 7.04, 17.75], [2.5, 8.35, 18.31], [1.48, 9.7, 18.93], [4.07, 10.52, 19.01], [0.01, 5.94, 19.38], [3.56, 7.89, 19.67], [1.01, 7.37, 20.29], [5.0, 9.25, 20.53], [1.39, 0.01, 21.23], [3.88, 10.81, 21.45], [2.4, 7.21, 21.79], [4.22, 8.01, 22.12], [1.75, 9.18, 21.71], [2.47, 10.58, 22.56], [3.31, 6.06, 23.41], [1.32, 7.6, 23.77], [4.38, 7.69, 24.3], [3.44, 9.55, 23.86], [1.97, 6.53, 50.98], [2.82, 7.97, 49.8], [0.35, 6.53, 49.73], [1.15, 7.97, 48.49], [3.69, 6.52, 48.56], [2.85, 7.98, 47.25], [0.32, 6.53, 47.21], [2.01, 6.53, 45.91], [4.51, 7.98, 45.91], [1.17, 7.98, 44.57], [3.68, 6.53, 44.57], [2.84, 7.98, 43.27], [0.34, 6.53, 43.27], [1.17, 7.98, 41.98], [3.68, 6.53, 41.98], [2.01, 6.53, 40.64], [4.51, 7.98, 40.64], [2.84, 7.98, 39.3], [0.34, 6.53, 39.3], [1.17, 7.98, 38.01], [3.67, 6.53, 38.01], [2.84, 7.98, 36.71], [0.34, 6.53, 36.71], [2.01, 6.53, 35.37], [4.51, 7.98, 35.37], [1.17, 7.98, 34.04], [3.68, 6.53, 34.04], [2.84, 7.98, 32.74], [0.34, 6.53, 32.74], [1.17, 7.98, 31.44], [3.68, 6.53, 31.44], [2.01, 6.53, 30.1], [4.51, 7.98, 30.1], [2.84, 7.98, 28.76], [0.34, 6.54, 28.77], [1.17, 7.97, 27.47], [3.69, 6.52, 27.46], [2.89, 7.94, 26.17], [0.33, 6.55, 26.2], [1.88, 9.28, 24.95], [1.97, 9.43, 50.98], [2.82, 10.87, 49.8], [0.35, 9.42, 49.73], [1.15, 10.87, 48.49], [3.69, 9.42, 48.56], [2.85, 10.87, 47.25], [0.32, 9.43, 47.21], [2.01, 9.43, 45.91], [4.51, 10.88, 45.91], [1.17, 10.87, 44.57], [3.68, 9.43, 44.57], [2.84, 10.88, 43.27], [0.34, 9.43, 43.27], [1.17, 10.88, 41.98], [3.68, 9.43, 41.98], [2.01, 9.43, 40.64], [4.51, 10.88, 40.64], [2.84, 10.87, 39.3], [0.34, 9.43, 39.3], [1.17, 10.87, 38.01], [3.67, 9.43, 38.01], [2.84, 10.88, 36.71], [0.34, 9.43, 36.71], [2.01, 9.43, 35.37], [4.51, 10.88, 35.37], [1.17, 10.87, 34.04], [3.68, 9.43, 34.04], [2.84, 10.88, 32.74], [0.34, 9.43, 32.74], [1.17, 10.88, 31.44], [3.68, 9.43, 31.44], [2.01, 9.42, 30.1], [4.51, 10.87, 30.11], [2.84, 10.87, 28.78], [0.34, 9.42, 28.77], [1.17, 10.87, 27.5], [3.67, 9.42, 27.48], [2.81, 10.94, 26.21], [0.28, 9.4, 26.18], [4.45, 10.91, 24.86], [1.97, 0.73, 50.98], [2.82, 2.18, 49.8], [0.35, 0.73, 49.73], [1.15, 2.18, 48.49], [3.69, 0.73, 48.56], [2.85, 2.18, 47.25], [0.32, 0.73, 47.21], [2.01, 0.73, 45.91], [4.51, 2.18, 45.91], [1.17, 2.18, 44.57], [3.68, 0.73, 44.57], [2.84, 2.18, 43.27], [0.34, 0.73, 43.27], [1.17, 2.18, 41.98], [3.68, 0.73, 41.98], [2.01, 0.73, 40.64], [4.51, 2.18, 40.64], [2.84, 2.18, 39.3], [0.34, 0.73, 39.3], [1.17, 2.18, 38.01], [3.67, 0.73, 38.01], [2.84, 2.18, 36.71], [0.34, 0.73, 36.71], [2.01, 0.73, 35.37], [4.51, 2.18, 35.37], [1.17, 2.18, 34.04], [3.68, 0.73, 34.04], [2.84, 2.18, 32.74], [0.34, 0.73, 32.74], [1.17, 2.18, 31.44], [3.68, 0.73, 31.44], [2.01, 0.73, 30.12], [4.52, 2.18, 30.13], [2.85, 2.18, 28.8], [0.34, 0.73, 28.8], [1.17, 2.19, 27.53], [3.68, 0.74, 27.51], [2.92, 2.26, 26.2], [0.31, 0.74, 26.22], [4.5, 3.22, 24.59], [1.97, 3.63, 50.98], [2.82, 5.08, 49.8], [0.35, 3.63, 49.73], [1.15, 5.07, 48.49], [3.69, 3.63, 48.56], [2.85, 5.08, 47.25], [0.32, 3.63, 47.21], [2.01, 3.63, 45.91], [4.51, 5.08, 45.91], [1.17, 5.08, 44.57], [3.68, 3.63, 44.57], [2.84, 5.08, 43.27], [0.34, 3.63, 43.27], [1.17, 5.08, 41.98], [3.68, 3.63, 41.98], [2.01, 3.63, 40.64], [4.51, 5.08, 40.64], [2.84, 5.08, 39.3], [0.34, 3.63, 39.3], [1.17, 5.08, 38.01], [3.67, 3.63, 38.01], [2.84, 5.08, 36.71], [0.34, 3.63, 36.71], [2.01, 3.63, 35.37], [4.51, 5.08, 35.37], [1.17, 5.08, 34.04], [3.68, 3.63, 34.04], [2.84, 5.08, 32.74], [0.34, 3.63, 32.74], [1.17, 5.08, 31.44], [3.68, 3.63, 31.44], [2.02, 3.64, 30.12], [4.52, 5.09, 30.12], [2.86, 5.09, 28.8], [0.35, 3.64, 28.83], [1.19, 5.07, 27.51], [3.7, 3.65, 27.53], [2.87, 5.05, 26.28], [0.37, 3.6, 26.35], [1.79, 5.85, 24.76]], "relaxed_positions_A": [[1.46, 1.52, 6.62], [0.29, 3.01, 7.28], [0.95, 4.84, 6.95], [3.69, 4.41, 7.95], [2.46, 0.46, 7.98], [4.07, 1.76, 8.45], [1.43, 2.84, 8.91], [2.61, 4.14, 9.31], [1.48, 5.36, 9.87], [1.53, 0.38, 9.88], [5.0, 1.65, 10.39], [3.62, 3.61, 10.64], [0.96, 3.16, 11.42], [0.01, 5.1, 11.54], [3.49, 1.23, 11.69], [1.07, 0.77, 12.42], [2.5, 2.74, 12.66], [4.02, 4.03, 13.14], [1.44, 4.87, 13.23], [0.0, 0.39, 13.79], [3.94, 1.69, 14.35], [1.52, 2.54, 14.44], [0.0, 3.82, 14.92], [1.07, 0.0, 15.16], [0.99, 5.34, 15.88], [2.5, 1.47, 16.05], [3.49, 3.39, 16.22], [1.07, 2.93, 16.94], [2.5, 4.91, 17.18], [1.52, 0.39, 17.65], [3.94, 1.24, 17.75], [0.0, 2.55, 18.31], [3.94, 3.85, 18.89], [1.55, 4.71, 18.92], [2.52, 0.21, 19.46], [1.08, 2.16, 19.67], [3.49, 1.73, 20.44], [2.45, 3.61, 20.5], [3.45, 5.56, 20.94], [0.79, 4.71, 21.24], [4.74, 1.16, 21.98], [0.67, 2.02, 23.52], [3.53, 3.36, 22.41], [4.45, 4.91, 22.45], [1.1, 10.86, 23.8], [3.37, 0.55, 23.46], [1.83, 1.05, 24.89], [0.43, 4.76, 23.85], [3.97, 7.32, 6.62], [2.79, 8.81, 7.28], [3.45, 10.64, 6.95], [1.18, 10.21, 7.95], [4.97, 6.25, 7.98], [1.57, 7.55, 8.45], [3.94, 8.64, 8.91], [0.1, 9.93, 9.31], [3.98, 11.16, 9.87], [4.03, 6.18, 9.88], [2.49, 7.44, 10.39], [1.12, 9.4, 10.64], [3.47, 8.96, 11.42], [2.52, 10.9, 11.54], [0.98, 7.02, 11.69], [3.57, 6.56, 12.42], [0.0, 8.54, 12.66], [1.52, 9.82, 13.14], [3.94, 10.67, 13.23], [2.5, 6.18, 13.79], [1.44, 7.49, 14.35], [4.02, 8.34, 14.44], [2.5, 9.62, 14.92], [3.57, 5.8, 15.16], [3.49, 11.14, 15.88], [0.0, 7.26, 16.05], [0.99, 9.19, 16.22], [3.57, 8.73, 16.94], [0.0, 10.7, 17.18], [4.02, 6.19, 17.65], [1.44, 7.04, 17.75], [2.5, 8.35, 18.31], [1.46, 9.67, 18.9], [4.06, 10.53, 18.97], [-0.02, 5.94, 19.45], [3.63, 7.89, 19.59], [1.06, 7.32, 20.35], [4.98, 9.24, 20.55], [1.38, 0.09, 21.24], [3.84, 10.84, 21.4], [2.4, 7.32, 21.92], [4.21, 8.08, 22.05], [1.72, 9.25, 21.7], [2.46, 10.62, 22.59], [3.32, 6.1, 23.46], [1.27, 7.6, 23.79], [4.39, 7.66, 24.6], [3.4, 9.54, 23.85], [1.94, 6.51, 51.02], [2.79, 7.95, 49.84], [0.31, 6.51, 49.77], [1.12, 7.95, 48.53], [3.66, 6.5, 48.6], [2.82, 7.96, 47.29], [0.29, 6.51, 47.25], [1.98, 6.51, 45.95], [4.48, 7.96, 45.95], [1.14, 7.96, 44.61], [3.65, 6.51, 44.61], [2.81, 7.96, 43.31], [0.31, 6.51, 43.31], [1.14, 7.96, 42.02], [3.65, 6.51, 42.02], [1.98, 6.51, 40.68], [4.48, 7.96, 40.68], [2.81, 7.96, 39.34], [0.31, 6.51, 39.34], [1.14, 7.96, 38.05], [3.64, 6.51, 38.05], [2.81, 7.96, 36.75], [0.31, 6.51, 36.75], [1.98, 6.51, 35.41], [4.48, 7.96, 35.41], [1.14, 7.96, 34.07], [3.65, 6.51, 34.07], [2.81, 7.96, 32.78], [0.31, 6.51, 32.78], [1.14, 7.96, 31.48], [3.65, 6.51, 31.48], [1.97, 6.51, 30.14], [4.48, 7.95, 30.13], [2.8, 7.96, 28.78], [0.3, 6.52, 28.8], [1.13, 7.95, 27.49], [3.64, 6.49, 27.49], [2.83, 7.92, 26.19], [0.29, 6.52, 26.2], [1.86, 9.29, 24.95], [1.94, 9.4, 51.02], [2.79, 10.85, 49.84], [0.31, 9.4, 49.77], [1.12, 10.85, 48.53], [3.66, 9.4, 48.6], [2.82, 10.85, 47.29], [0.29, 9.41, 47.25], [1.98, 9.41, 45.95], [4.48, 10.86, 45.95], [1.14, 10.85, 44.61], [3.65, 9.41, 44.61], [2.81, 10.86, 43.31], [0.31, 9.41, 43.31], [1.14, 10.86, 42.02], [3.65, 9.41, 42.02], [1.98, 9.41, 40.68], [4.48, 10.86, 40.68], [2.81, 10.85, 39.34], [0.31, 9.41, 39.34], [1.14, 10.85, 38.05], [3.64, 9.41, 38.05], [2.81, 10.86, 36.75], [0.31, 9.41, 36.75], [1.98, 9.41, 35.41], [4.48, 10.86, 35.41], [1.14, 10.85, 34.07], [3.65, 9.41, 34.07], [2.81, 10.86, 32.78], [0.31, 9.41, 32.78], [1.14, 10.86, 31.48], [3.65, 9.41, 31.48], [1.97, 9.4, 30.14], [4.48, 10.85, 30.15], [2.8, 10.85, 28.79], [0.29, 9.4, 28.78], [1.13, 10.85, 27.51], [3.63, 9.4, 27.49], [2.77, 10.92, 26.21], [0.24, 9.36, 26.16], [4.41, 10.88, 24.86], [1.94, 0.71, 51.02], [2.79, 2.16, 49.84], [0.31, 0.71, 49.77], [1.12, 2.16, 48.53], [3.66, 0.71, 48.6], [2.82, 2.16, 47.29], [0.29, 0.71, 47.25], [1.98, 0.71, 45.95], [4.48, 2.16, 45.95], [1.14, 2.16, 44.61], [3.65, 0.71, 44.61], [2.81, 2.16, 43.31], [0.31, 0.71, 43.31], [1.14, 2.16, 42.02], [3.65, 0.71, 42.02], [1.98, 0.71, 40.68], [4.48, 2.16, 40.68], [2.81, 2.16, 39.34], [0.31, 0.71, 39.34], [1.14, 2.16, 38.05], [3.64, 0.71, 38.05], [2.81, 2.16, 36.75], [0.31, 0.71, 36.75], [1.98, 0.71, 35.41], [4.48, 2.16, 35.41], [1.14, 2.16, 34.07], [3.65, 0.71, 34.07], [2.81, 2.16, 32.78], [0.31, 0.71, 32.78], [1.14, 2.16, 31.48], [3.65, 0.71, 31.48], [1.98, 0.71, 30.15], [4.48, 2.16, 30.16], [2.82, 2.15, 28.82], [0.3, 0.7, 28.82], [1.14, 2.18, 27.55], [3.65, 0.72, 27.52], [2.88, 2.23, 26.21], [0.28, 0.72, 26.24], [4.43, 3.26, 24.65], [1.94, 3.61, 51.02], [2.79, 5.06, 49.84], [0.31, 3.61, 49.77], [1.12, 5.05, 48.53], [3.66, 3.61, 48.6], [2.82, 5.06, 47.29], [0.29, 3.61, 47.25], [1.98, 3.61, 45.95], [4.48, 5.06, 45.95], [1.14, 5.06, 44.61], [3.65, 3.61, 44.61], [2.81, 5.06, 43.31], [0.31, 3.61, 43.31], [1.14, 5.06, 42.02], [3.65, 3.61, 42.02], [1.98, 3.61, 40.68], [4.48, 5.06, 40.68], [2.81, 5.06, 39.34], [0.31, 3.61, 39.34], [1.14, 5.06, 38.05], [3.64, 3.61, 38.05], [2.81, 5.06, 36.75], [0.31, 3.61, 36.75], [1.98, 3.61, 35.41], [4.48, 5.06, 35.41], [1.14, 5.06, 34.07], [3.65, 3.61, 34.07], [2.81, 5.06, 32.78], [0.31, 3.61, 32.78], [1.14, 5.06, 31.48], [3.65, 3.61, 31.48], [1.98, 3.61, 30.16], [4.48, 5.07, 30.15], [2.81, 5.07, 28.83], [0.31, 3.61, 28.85], [1.14, 5.05, 27.53], [3.66, 3.62, 27.54], [2.82, 5.02, 26.3], [0.33, 3.6, 26.37], [1.76, 5.79, 24.77]], "largest_force_eV_per_A": 0.034}, "notes_on_the_results": {"warnings": ["Alone, the slab of MgMoN₂ has states deep in its gap, as a face that isn't fully reconstructed does. Its bare levels, the dipole and the work may therefore be far from a real surface's, and so may the line-up where the crystals hardly bond.", "The joined cell has next to no gap in r²SCAN, so the offsets depend on how the states there are filled.", "The joined cell has rearranged, moving an atom of Zr in Zr₃GeO₈ by 1.8 Å and an atom of Mg in MgMoN₂ by 2.7 Å, and another search could end elsewhere.", "Alone, the slab of MgMoN₂ has rearranged, moving an atom of Mg by 2.9 Å, much as in the joined cell. Its bare levels are that slab's, and the work is measured against it."]}, "run_times": ["structure search with the learned potential PET-MAD and D3 (256 atoms): 1,733 s on 16 vCPUs (AMD EPYC).", "r²SCAN+rVV10 potentials and edges of a bulk crystal in our DFT code, 2 runs (8 to 12 atoms): 4 to 9 s each on 16 vCPUs (AMD EPYC, Intel Xeon).", "HSE06 band edges of a bulk crystal in our DFT code, 2 runs (8 to 12 atoms): 5 to 13 s each on 16 vCPUs (AMD EPYC).", "r²SCAN+rVV10 relaxation of a slab in our DFT code, 6 runs (96 to 256 atoms): 96 to 3,632 s each on 16 vCPUs (AMD EPYC, Intel Xeon).", "r²SCAN+rVV10 single point of a slab in our DFT code, 5 runs (96 to 256 atoms): 44 to 401 s each on 16 vCPUs (AMD EPYC, Intel Xeon)."]}